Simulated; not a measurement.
{"formula": "LiSr3OsO6", "space_group": "R-3c", "property": "effective masses", "method": {"name": "r²SCAN without spin–orbit coupling or phonons, as the bare bands' conductivity masses, averaged over each edge's carriers at 300 K", "program": "The DFT code and BoltzTraP2 26.3.1"}, "notes": ["A carrier's mass is the harmonic mean over directions.", "The distance to the next band is the least at one k-point, among the states within 0.1 eV of the edge.", "Spin–orbit coupling on its heavy atoms can change the masses markedly.", "The moments are held in their order, which a real crystal may have lost at 300 K. Another order, even of nearly the same energy, can halve or double a heavy mass.", "Coordinates of k are in the reciprocal axes of the conventional cell.", "The remaining notes are on the crystal's structure and ground state.", "With spin–orbit coupling a gap in r²SCAN is usually too narrow, so it needn't be nearer the real one than the gap without.", "The magnetic orders were compared without spin–orbit coupling, which is strong on Os, and can change which is lowest.", "r²SCAN can choose the wrong magnetic order, or give one to a crystal that really has none."], "caution": "Some of these results are doubtful; see the notes after them.", "values": {"electron_mass_mₑ": 4.0, "electron_masses_by_direction_mₑ": {"in the ab plane": 4.1, "along c": 3.8}, "electron_density_of_states_mass_mₑ": 6.7, "effective_density_of_conduction_states_at_300_K_per_cm3": 4.4e+20, "conduction_bottom_at": "zone-boundary point k = (0.5, 0, 0.5)", "distance_to_the_next_conduction_band_of_its_spin_eV": 0.0, "hole_mass_mₑ": 11, "hole_masses_by_direction_mₑ": {"in the ab plane": 12, "along c": 9.2}, "hole_density_of_states_mass_mₑ": 21, "effective_density_of_valence_states_at_300_K_per_cm3": 2.4e+21, "valence_top_at": "zone-boundary point k = (0, 1, 0.5)", "distance_to_the_next_valence_band_of_its_spin_eV": 0.0}, "structure": {"cell": {"a": 9.672, "c": 11.131}, "sites": [["Li", "6a", 0, 0, 0.25], ["Sr", "18e", 0.357, 0, 0.25], ["Os", "6b", 0, 0, 0], ["O", "36f", 0.0218, 0.1742, 0.3948]], "relaxed_in": "r²SCAN", "starting_structure": "a guess, made by putting other elements into another crystal's structure, and relaxing or resizing it with learned potentials"}, "ground_state": {"method": "r²SCAN", "program": "dft", "energy_above_hull_meV_per_atom": 0, "magnetic_order": "antiferromagnetic"}, "notes_on_the_results": {"notes": ["The valence band comes within 0.02 eV of its top at the zone-boundary point k = (0.5, 0, 0.5) too.", "Two bands of one spin meet at the valence top, to within 5 meV.", "The gap of these bands, 1.53 eV, is well under HSE06's, 2.76, so their edges may be other states than the real ones, or have other shapes.", "The remaining notes are on the crystal's structure and ground state.", "Without a U, the gap in r²SCAN of a compound with moments on an open d shell can be several times too narrow."], "on_the_method": {"known_error": "We have no test on magnets or on bands as narrow as its electrons' and holes', whose masses depend strongly on the functional, and whose real carriers often hop as small polarons."}}, "run_times": {"this_property": ["r²SCAN single point with band energies, 6 runs (22 atoms, 128 k-points, spin-polarised): from 17 s (bands at 1 k-point) to 1.7 min (bands at 263 k-points) on 16 vCPUs, summing to 5.6 min.", "BoltzTraP2, band interpolation and Boltzmann transport (22 atoms, 12 bands, 535 irreducible k-points): 8 s on 4 vCPUs (AMD EPYC).", "Together these used 90 vCPU-minutes."]}}